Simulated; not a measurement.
{"series": "Wet etching by two HF, with 3 further water molecules: M(OH)₃–NHM(OH)₃", "what_changes": "the element M", "about": "These values are gathered from the members' own records, and the series may have further members that aren't given here. A pair of members is compared in the methods that have both. The methods disagree on it if two put it in opposite orders, each by more than any stated margin, and it's otherwise too close to tell if one is within that margin. Signs are counted likewise. A percentage is null where the mean size is within the margin. Agreement between methods doesn't show that they're right.", "quantities": [{"quantity": "the free-energy barrier at 25 °C, in kJ/mol, as the largest rise from the separate reactants, their complex or an intermediate", "methods_and_checks": ["Each cluster is a free molecule, whose name gives the bond that breaks after a dash, or as atoms 1 and 2 of its SMILES, and one step's rate isn't a film's etch rate. The functionals' values are def2-TZVPD single points by PySCF 2.15.1, in SMD water unless another continuum is named, on B3LYP-D4's structures, which a learned potential proposed, and with B3LYP-D4's vibrations. Any CCSD(T) is Psi4 1.11's DLPNO, with MP2's correction to the basis limit and ωB97M-V's solvation. The separate reactants are the cluster alone, and the etchant with its waters, each at 1 mol/L but for water, which is pure. Every method's barrier is along the path whose top is the lowest found by ωB97M-V, though it may start from a minimum beside that path, and every method's highest free energy is on that same path, which needn't be the lowest by the other methods. These calculations missed their check against measurements. ωB97M-V's barriers are 13 kJ/mol (17%) off on average for molecules in water, and order 49 of 53 clearly different pairs rightly, but its differences are about as far off as the measured ones are large. Against films' etch rates it's 27 kJ/mol (30%) off for Si, Ge and their compounds, and 44 (54%) too low for metals' oxides. It orders only 24 of 35 clear pairs of films rightly, and wrongly makes nitride faster than silica in dilute HF, and Ge slower than Si in H₂O₂.", "The etchant's parts start together, and the cost of bringing them together from a dilute bath is left out.", {"for": ["Ti(OH)₃–NHTi(OH)₃"], "about": "A metal starts with at most four neighbours here, fewer than it has in many solids, and so may react far more easily than its film. Its levels include its uptake of water, which is taken to be fast, so they aren't like for like with a nonmetal's. It can take up only the case's own few waters, which it shares with any second metal, so it may still have too few."}], "members": [{"member": "Si(OH)₃–NHSi(OH)₃", "note": "Associative. Its zero leaves out the coming together of HF and HF from a dilute bath, whose free energy is +4 kJ/mol by ωB97M-V at 1 mol/L, from three waters round each.", "ωB97M-V": 35.8, "PBE0-D3(BJ)": 37.1, "r²SCAN-D4": 22.1, "LC-ωPBE-D3(BJ)": 37.8, "ωB97M-V in C-PCM": 41.9}, {"member": "Ti(OH)₃–NHTi(OH)₃", "note": "Binding first. Its zero leaves out the coming together of HF and HF from a dilute bath, whose free energy is +4 kJ/mol by ωB97M-V at 1 mol/L, from three waters round each. The cluster's form has NH₂(Ti)(Ti) and O(Ti) in place of the named form's NH(Ti)(Ti) and OH(Ti), since none was found that is clearly lower by ωB97M-V.", "ωB97M-V": 33.5, "PBE0-D3(BJ)": 33.8, "r²SCAN-D4": 31.8, "LC-ωPBE-D3(BJ)": 40.5, "ωB97M-V in C-PCM": 26.8}], "agreement": {"margin": 4.0, "all methods": {"on_each_member's_sign": {"agree": 2, "disagree": 0}, "on_each_pair's_order": {"agree": 0, "disagree": 1}}, "PBE0-D3(BJ) against ωB97M-V": {"on_each_member's_sign": {"agree": 2, "disagree": 0}, "on_each_pair's_order": {"agree": 0, "disagree": 0, "too_close_to_tell": 1}, "mean_difference": 0.8, "mean_absolute_difference_as_percent_of_the_mean_size": 2.3, "mean_absolute_difference_in_changes_between_members_as_percent_of_their_mean_size": null}, "r²SCAN-D4 against ωB97M-V": {"on_each_member's_sign": {"agree": 2, "disagree": 0}, "on_each_pair's_order": {"agree": 0, "disagree": 0, "too_close_to_tell": 1}, "mean_difference": -7.7, "mean_absolute_difference_as_percent_of_the_mean_size": 22.2, "mean_absolute_difference_in_changes_between_members_as_percent_of_their_mean_size": null}, "LC-ωPBE-D3(BJ) against ωB97M-V": {"on_each_member's_sign": {"agree": 2, "disagree": 0}, "on_each_pair's_order": {"agree": 0, "disagree": 0, "too_close_to_tell": 1}, "mean_difference": 4.5, "mean_absolute_difference_as_percent_of_the_mean_size": 13.0, "mean_absolute_difference_in_changes_between_members_as_percent_of_their_mean_size": null}, "ωB97M-V in C-PCM against ωB97M-V": {"on_each_member's_sign": {"agree": 2, "disagree": 0}, "on_each_pair's_order": {"agree": 0, "disagree": 0, "too_close_to_tell": 1}, "mean_difference": -0.3, "mean_absolute_difference_as_percent_of_the_mean_size": 18.5, "mean_absolute_difference_in_changes_between_members_as_percent_of_their_mean_size": null}}}, {"quantity": "the path's highest free energy above the separate reactants at 25 °C, in kJ/mol", "methods_and_checks": ["Each cluster is a free molecule, whose name gives the bond that breaks after a dash, or as atoms 1 and 2 of its SMILES, and one step's rate isn't a film's etch rate. The functionals' values are def2-TZVPD single points by PySCF 2.15.1, in SMD water unless another continuum is named, on B3LYP-D4's structures, which a learned potential proposed, and with B3LYP-D4's vibrations. Any CCSD(T) is Psi4 1.11's DLPNO, with MP2's correction to the basis limit and ωB97M-V's solvation. The separate reactants are the cluster alone, and the etchant with its waters, each at 1 mol/L but for water, which is pure. Every method's barrier is along the path whose top is the lowest found by ωB97M-V, though it may start from a minimum beside that path, and every method's highest free energy is on that same path, which needn't be the lowest by the other methods. These calculations missed their check against measurements. ωB97M-V's barriers are 13 kJ/mol (17%) off on average for molecules in water, and order 49 of 53 clearly different pairs rightly, but its differences are about as far off as the measured ones are large. Against films' etch rates it's 27 kJ/mol (30%) off for Si, Ge and their compounds, and 44 (54%) too low for metals' oxides. It orders only 24 of 35 clear pairs of films rightly, and wrongly makes nitride faster than silica in dilute HF, and Ge slower than Si in H₂O₂.", "The etchant's parts start together, and the cost of bringing them together from a dilute bath is left out.", {"for": ["Ti(OH)₃–NHTi(OH)₃"], "about": "A metal starts with at most four neighbours here, fewer than it has in many solids, and so may react far more easily than its film. Its levels include its uptake of water, which is taken to be fast, so they aren't like for like with a nonmetal's. It can take up only the case's own few waters, which it shares with any second metal, so it may still have too few."}], "members": [{"member": "Si(OH)₃–NHSi(OH)₃", "ωB97M-V": 35.8, "PBE0-D3(BJ)": 37.1, "r²SCAN-D4": 22.1, "LC-ωPBE-D3(BJ)": 37.8, "ωB97M-V in C-PCM": 41.9}, {"member": "Ti(OH)₃–NHTi(OH)₃", "ωB97M-V": -31.0, "PBE0-D3(BJ)": -18.0, "r²SCAN-D4": -34.7, "LC-ωPBE-D3(BJ)": -25.0, "ωB97M-V in C-PCM": -39.3}], "agreement": {"margin": 4.0, "all methods": {"on_each_member's_sign": {"agree": 2, "disagree": 0}, "on_each_pair's_order": {"agree": 1, "disagree": 0}}, "PBE0-D3(BJ) against ωB97M-V": {"on_each_member's_sign": {"agree": 2, "disagree": 0}, "on_each_pair's_order": {"agree": 1, "disagree": 0}, "mean_difference": 7.15, "mean_absolute_difference_as_percent_of_the_mean_size": 21.4, "mean_absolute_difference_in_changes_between_members_as_percent_of_their_mean_size": 17.5}, "r²SCAN-D4 against ωB97M-V": {"on_each_member's_sign": {"agree": 2, "disagree": 0}, "on_each_pair's_order": {"agree": 1, "disagree": 0}, "mean_difference": -8.7, "mean_absolute_difference_as_percent_of_the_mean_size": 26.0, "mean_absolute_difference_in_changes_between_members_as_percent_of_their_mean_size": 15.0}, "LC-ωPBE-D3(BJ) against ωB97M-V": {"on_each_member's_sign": {"agree": 2, "disagree": 0}, "on_each_pair's_order": {"agree": 1, "disagree": 0}, "mean_difference": 4.0, "mean_absolute_difference_as_percent_of_the_mean_size": 12.0, "mean_absolute_difference_in_changes_between_members_as_percent_of_their_mean_size": 6.0}, "ωB97M-V in C-PCM against ωB97M-V": {"on_each_member's_sign": {"agree": 2, "disagree": 0}, "on_each_pair's_order": {"agree": 1, "disagree": 0}, "mean_difference": -1.1, "mean_absolute_difference_as_percent_of_the_mean_size": 21.6, "mean_absolute_difference_in_changes_between_members_as_percent_of_their_mean_size": 21.6}}}]}